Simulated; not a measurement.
{"formula": "SrNiRuB2", "space_group": "I-4m2", "property": "Bader charges", "method": {"name": "r²SCAN, with Bader's analysis of the density", "program": "our DFT code", "known_error": "In our tests on over 100 crystals, our DFT code's and VASP's mean charges of an element differed by 0.01 e in the median, and by about 0.3 e at most, in perchlorates, where our DFT code's match a calculation with all the electrons."}, "notes": ["A Bader charge is not an oxidation state: in a salt it's usually smaller, and in an alloy it also counts how the atoms share the space.", "Our own script averages the atoms' charges, and gives any maximum of the density on a bond between two like atoms of a non-metal or metalloid to those atoms.", "Electrons between the atoms, as in an electride, count as an atom's unless the density has a maximum there."], "values": {"mean_charges_e": {"Sr": 1.41, "Ni": -0.07, "Ru": -0.43, "B": -0.45}, "mean_basin_volumes_Å3": {"Sr": 18.6, "Ni": 12.6, "Ru": 17.7, "B": 13.2}}, "structure": {"cell": {"a": 3.745, "c": 10.732}, "sites": [["Sr", "2a", 0, 0, 0], ["Ni", "2c", 0, 0.5, 0.25], ["Ru", "2d", 0, 0.5, 0.75], ["B", "4e", 0, 0, 0.3263]], "relaxed_in": "r²SCAN", "starting_structure": "a guess, made by putting other elements into another crystal's structure, and relaxing or resizing it with learned potentials"}, "ground_state": {"method": "r²SCAN", "program": "our DFT code", "energy_above_hull_meV_per_atom": 0, "magnetic_order": "none"}, "run_times": {"this_property": ["Our DFT code, r²SCAN single point with Bader charges (5 atoms, 1,200 k-points): 18 s on 4 vCPUs (AMD EPYC)."]}}